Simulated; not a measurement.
{"formula": "La2MoC2", "space_group": "P4_2/mnm", "property": "plasma frequency and Fermi velocity", "method": {"name": "r²SCAN", "program": "The DFT code and BoltzTraP2 26.3.1", "known_error": "In our tests on 28 metals, its plasma frequencies missed the measured ones by 13% in the median and were mostly too high, most of all in the magnets Fe and FeSn, at 1.7 and 2.6 times the measured."}, "notes": ["BoltzTraP2 interpolated the bands from 2601 irreducible k-points. The sums over the Fermi surface are at 300 K, without spin–orbit coupling. The plasma frequency is Drude's, unscreened. All electrons are taken to have one mean free path λ, which isn't calculated. Correlations that make electrons heavier are left out."], "values": {"plasma_frequency_eV": 2.27, "rms_fermi_velocity_1e5_m_per_s": 2.76, "resistivity_times_mean_free_path_1e-16_ohm_m2": 28.8, "lowest_plasma_frequency_eV": 0.95, "highest_plasma_frequency_eV": 2.69, "resistivity_times_mean_free_path_along_best_axis_1e-16_ohm_m2": 20.7, "resistivity_times_mean_free_path_along_worst_axis_1e-16_ohm_m2": 132}, "structure": {"cell": {"a": 5.834, "c": 10.709}, "sites": [["La", "8j", 0.1933, 0.1933, 0.3447], ["Mo", "4f", 0.1756, 0.1756, 0], ["C", "4c", 0, 0.5, 0], ["C", "4e", 0, 0, 0.138]], "relaxed_in": "r²SCAN", "starting_structure": "a guess, made by putting other elements into another crystal's structure, and relaxing or resizing it with learned potentials"}, "ground_state": {"method": "r²SCAN", "program": "dft", "energy_above_hull_meV_per_atom": 0, "magnetic_order": "none"}, "notes_on_the_results": {"notes": ["The plasma frequency is 2.69 eV in the ab plane and 0.95 along c, with a root mean square of 2.27. On their own k-mesh, these sums have 0.47 states per eV and atom at the Fermi level.", "The resistivity times λ is 20.7 × 10⁻¹⁶ Ω m² in the ab plane and 132 along c, with a harmonic mean of 28.8."]}, "run_times": {"this_property": ["r²SCAN single point with band energies, 13 runs (20 atoms, 128 k-points): from 20 s (bands at 30 k-points) to 1.7 min (bands at 867 k-points) on 16 vCPUs (AMD EPYC), summing to 11 min.", "BoltzTraP2, band interpolation and Boltzmann transport, 6 runs (20 atoms, 8 bands): from 2 s (147 irreducible k-points) to 59 s (2,601 irreducible k-points) on 4 vCPUs (AMD EPYC), summing to 80 s.", "Together these used 3.1 vCPU-hours."]}}